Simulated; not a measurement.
{"formula": "Eu2RhAl4Ge2", "space_group": "I4/mmm", "property": "magnetic ground state among collinear orders", "method": {"name": "r²SCAN", "program": "dft", "known_error": "On compounds whose moments are Eu's in our tests, it told rightly whether a magnet has a net moment or is an antiferromagnet in 40 of 65, gave a net moment to 25 of the 51 antiferromagnets, and gave moments to all 6 that have no magnetic order. Its competing phases and elements may have used any of our builds. Put on one zero, their energies agreed within 0.13 meV per atom in nine of ten, but about one magnetic run in fifty ended in another state."}, "notes": ["The moments are spins alone, and a site's is that within a sphere whose radius is about 0.4 of its atom's shortest bond.", "r²SCAN puts Eu's filled 4f levels too high, which narrows the gap of a compound of divalent Eu or closes it, and its volume can be 5% too small.", "r²SCAN can choose the wrong magnetic order in a metal."], "caution": "Some of these results are doubtful; see the notes after them.", "values": {"magnetic_order": "antiferromagnetic", "kind_of_order_is_decided_in_this_method": true, "net_moment_μB_per_formula_unit": 0.0, "site_moments_μB": {"Eu": [6.79, -6.79], "Ge": [0.04, -0.04]}, "list_of_orders": [{"order": "the ground state's order (spins opposed in none of the Eu–Eu pairs at 3.96 Å, none at 4.23 Å and all at 7.57 Å)", "energy_meV_per_magnetic_atom": -11.2}, {"order": "parallel spins", "energy_meV_per_magnetic_atom": 0}, {"order": "spins opposed in half of the Eu–Eu pairs at 3.96 Å, all at 4.23 Å and all at 7.57 Å", "energy_meV_per_magnetic_atom": 8.5}, {"order": "spins opposed in half of the Eu–Eu pairs at 3.96 Å, all at 4.23 Å and none at 7.57 Å", "energy_meV_per_magnetic_atom": 9.9}, {"order": "spins opposed in all of the Eu–Eu pairs at 3.96 Å, none at 4.23 Å and all at 7.57 Å", "energy_meV_per_magnetic_atom": 15.5}]}, "structure": {"cell": {"a": 4.229, "c": 20.332}, "sites": [["Eu", "4e", 0, 0, 0.1861], ["Rh", "2a", 0, 0, 0], ["Al", "8g", 0, 0.5, 0.0668], ["Ge", "4e", 0, 0, 0.3471]], "relaxed_in": "r²SCAN", "starting_structure": "a guess, made by putting other elements into another crystal's structure, and relaxing or resizing it with learned potentials"}, "ground_state": {"method": "r²SCAN", "program": "dft", "energy_above_hull_meV_per_atom": 0}, "notes_on_the_results": {"notes": ["By their coarse meshes of k-points, the list's energies can be several meV off.", "Spins are parallel out to 7.17 Å, and opposed in all of the Eu–Eu pairs at 7.57 Å and in none at 8.46 Å. The spins form (001) layers 2.6 to 7.6 Å apart, two up and two down.", "This is the lowest state found from eight collinear starts. The list's distances and energies, per Eu, are from rougher runs with fewer k-points, on the structure relaxed from parallel spins. With the full k-points, and relaxed only where that promised a gain, this state lies 10.5 meV per Eu below parallel spins. Relaxing this order promised next to no gain, so its structure is the one to which the parallel start relaxed. The list leaves out further states, from +11.4 up."]}}